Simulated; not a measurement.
{"subject": "Diffusion of Rh's own atoms along the coincidence interface of Rh(111) with Ti-terminated TiN(111)", "series": ["Solutes and the host's own atoms diffusing along the coincidence interface of Rh(111) with Ti-terminated TiN(111), in which the moving element changes", "Diffusion of the host's own atoms along interfaces of Rh (fcc), in which the liner or cap changes"], "method": "Plane-wave PAW r²SCAN, at a cutoff of 510 eV, with no spin–orbit coupling, zero-point energy, tunnelling or entropy. The periodic cell has 187 sites and one defect, 10.7 Å from its images. Its size is fixed, as are the atoms at its second interface, 13.2 Å away through the Rh and 9.4 Å on the other side. The perfect crystal's cell has 108 sites, and meshes that are about as dense. A learned potential proposed the defect's forms and the hops between them, some of several atoms at once, from 4.5 Å into the Rh, where heights are negative, to 1.0 Å beyond the interface. An optimiser of ours then relaxed on r²SCAN's forces the forms that might be lowest, and the forms and saddles of the lowest routes, aiming at 0.03 eV/Å, on 4 k-points and with a Gaussian smearing of 0.25 eV. Those runs had no spin. Each relaxed hop was traced from end to end, in steps that move no atom by more than about 1 Å, so a short one may have no points but its ends and its top. No frequencies were calculated. Each energy is a single point on 25 k-points, with a search for lower electronic states, extrapolated from a smearing of 0.15 eV. There the program solves a few k-points and interpolates to the rest, and the search's trials take a coarser mesh. The other methods are such single points on r²SCAN's deciding structures, on 25 k-points, scaled to their own volume of Rh: PBEsol (480 eV, lengths × 0.9943) and RPBE (480 eV, lengths × 1.0142). Lengths, charges and moments are r²SCAN's. A route is a chain of hops that carries the defect on without end, at least partly along the named direction, and its migration barrier is its highest point over that defect's lowest form. An activation energy adds the cost of forming that defect, with the host's atoms taken from or given to the perfect crystal.", "known_errors": "In random cases without a gap, a second search, twice as hard and on another potential, changed the easiest direction's value by 0.03 eV on average (2% of the mean value), and by over 0.1 eV in 4 of 32, and the other direction's by 0.02 eV on average (1% of the mean value), and by over 0.1 eV in 3 of 32. In tests, mostly of metals' grain boundaries, a new search in a cell of about twice the area changed the easiest direction's value by 0.15 eV on average (8% of the mean value), and by over 0.1 eV in 7 of 12, and the other direction's by 0.13 eV on average (6% of the mean value), and by over 0.1 eV in 3 of 11. One ordered boundary or interface at 0 K isn't a real one, which is more disordered and has many routes.", "lab_check": "This sort missed its lab check, of activation energies along wires' interfaces. Differences between liners or caps were off by 0.39 eV, or 128% of their measured size. Real liners and caps are often amorphous, and ours are crystals.", "clean_interface": {"method": "r²SCAN", "surface_cells_of_wire_and_partner": [16, 13], "angle_between_their_shortest_lattice_vectors_deg": 13.9, "wire_strain_percent": 0, "partner_principal_strains_percent": [-0.4, -0.4], "wire_thickness_A": 13.2, "partner_thickness_A": 9.4, "wire_atoms_in_a_full_layer": 16, "wire_atoms_added_at_the_interface": 0, "wires_outer_layers": [{"atoms": 16, "spacing_from_the_partners_first_layer_A": 2.15}], "pairs_across_the_interface": {"Rh-N": {"shortest_A": 3.32}, "Rh-Ti": {"shortest_A": 2.34, "within_3.62_A": {"pairs_per_nm2": 54.0, "mean_A": 2.91}}}, "work_of_separation_J_m2": 5.56, "work_of_parting_one_layer_within_the_wire_J_m2": 3.4, "found_by": "learned potentials' searches over translations and the number of the wire's atoms, with the lowest forms relaxed in r²SCAN. The orientation and termination were chosen, and the interface was kept sharp."}, "in_the_perfect_crystal": [{"defect": "the Rh vacancy", "searched": {"PET-MAD": {"starts": 5, "forms": 1, "paths": 1}, "r²SCAN": {"forms": 1, "paths": 1}}, "forms": [{"form": "A", "emptiest_Rh_site_before_it_was_emptied": {"neighbours_A": {"Rh": [2.69, 2.69, 2.69, 2.69, 2.69, 2.69, 2.69, 2.69, 2.69, 2.69, 2.69, 2.69]}, "next_atom_beyond_those_A": 3.8, "Voronoi_volume_A3": 13.7}, "nearest_atom_to_that_site_now_A": 2.64, "over_the_lowest_form_eV": {"r²SCAN": 0.0}}], "formation_energy_eV": {"r²SCAN": 1.81, "PBEsol": 2.05, "RPBE": 1.7}, "main_hops": [{"hop": 1, "between_forms": ["A", "A"], "atoms_that_move_A": [["Rh", 2.6]], "Rh_at_the_top": {"neighbours_A": {"Rh": [2.46, 2.46, 2.46, 2.46, 2.9, 2.9, 2.9, 2.9]}, "next_atom_beyond_those_A": 3.53, "Voronoi_volume_A3": 17.2, "Bader_charge_e": 0.08}, "top_over_its_two_ends_eV": {"r²SCAN": [1.89, 1.89]}, "top_over_the_lowest_form_eV": {"r²SCAN": 1.89}}], "lowest_route_in_any_direction": {"hops_in_a_repeat": 1, "repeat_A": 2.69, "highest_hop": 1, "migration_barrier_eV": {"r²SCAN": 1.89, "PBEsol": 2.03, "RPBE": 1.74}}}, {"defect": "the Rh interstitial", "searched": {"PET-MAD": {"starts": 40, "forms": 3, "paths": 820}, "r²SCAN": {"forms": 3, "paths": 1, "further_tops_looked_at": 4}}, "forms": [{"form": "A", "Rh_atom_farthest_off_a_site": {"neighbours_A": {"Rh": [2.32, 2.32, 2.32, 2.32, 2.32, 2.32]}, "next_atom_beyond_those_A": 3.26, "Voronoi_volume_A3": 12.1, "from_the_nearest_Rh_site_A": 1.9, "Bader_charge_e": -0.0}, "host_atoms_well_off_their_sites": 1, "over_the_lowest_form_eV": {"r²SCAN": 0.0}}, {"form": "B", "Rh_atom_farthest_off_a_site": {"neighbours_A": {"Rh": [2.17, 2.36, 2.36, 2.37, 2.37, 2.73, 2.86, 2.87, 2.88, 2.88]}, "next_atom_beyond_those_A": 3.76, "Voronoi_volume_A3": 12.3, "from_the_nearest_Rh_site_A": 1.09, "Bader_charge_e": -0.01}, "host_atoms_well_off_their_sites": 2, "over_the_lowest_form_eV": {"r²SCAN": 0.24}}], "formation_energy_eV": {"r²SCAN": 6.5, "PBEsol": 7.09, "RPBE": 5.99}, "main_hops": [{"hop": 1, "between_forms": ["B", "A"], "atoms_that_move_A": [["Rh", 0.81]], "Rh_at_the_top": {"neighbours_A": {"Rh": [2.18, 2.33, 2.34, 2.34, 2.35, 2.58]}, "next_atom_beyond_those_A": 2.95, "Voronoi_volume_A3": 12.1, "Bader_charge_e": -0.0}, "top_over_its_two_ends_eV": {"r²SCAN": [0.02, 0.26]}, "top_over_the_lowest_form_eV": {"r²SCAN": 0.26}}], "lowest_route_in_any_direction": {"hops_in_a_repeat": 2, "repeat_A": 3.8, "highest_hop": 1, "migration_barrier_eV": {"r²SCAN": 0.26, "PBEsol": 0.18, "RPBE": 0.19}}}], "at_the_interface": [{"defect": "the Rh vacancy", "searched": {"PET-MAD": {"starts": 44, "forms": 12, "paths": 45}, "r²SCAN": {"forms": 10, "paths": 4, "further_tops_looked_at": 4}}, "forms": [{"form": "A", "emptiest_Rh_site_before_it_was_emptied": {"height_A": -1.18, "neighbours_A": {"Ti": [2.34], "Rh": [2.65, 2.65, 2.65, 2.66, 2.68, 2.69, 2.7, 2.71, 2.73]}, "next_atom_beyond_those_A": 3.4, "Voronoi_volume_A3": 14.0}, "nearest_atom_to_that_site_now_A": 2.12, "over_the_lowest_form_eV": {"r²SCAN": 0.0}}, {"form": "B", "emptiest_Rh_site_before_it_was_emptied": {"height_A": -3.38, "neighbours_A": {"Rh": [2.65, 2.65, 2.65, 2.68, 2.68, 2.68, 2.69, 2.69, 2.69, 2.71, 2.71, 2.71]}, "next_atom_beyond_those_A": 3.77, "Voronoi_volume_A3": 13.7}, "nearest_atom_to_that_site_now_A": 2.56, "over_the_lowest_form_eV": {"r²SCAN": 0.06}}, {"form": "C", "emptiest_Rh_site_before_it_was_emptied": {"height_A": -3.35, "neighbours_A": {"Rh": [2.65, 2.65, 2.66, 2.68, 2.68, 2.68, 2.69, 2.7, 2.71, 2.71, 2.76, 2.79]}, "next_atom_beyond_those_A": 3.76, "Voronoi_volume_A3": 13.9}, "nearest_atom_to_that_site_now_A": 2.46, "over_the_lowest_form_eV": {"r²SCAN": 0.14}}, {"form": "D", "emptiest_Rh_site_before_it_was_emptied": {"height_A": -3.34, "neighbours_A": {"Rh": [2.66, 2.67, 2.67, 2.68, 2.69, 2.69, 2.69, 2.7, 2.71, 2.72, 2.73, 2.74]}, "next_atom_beyond_those_A": 3.73, "Voronoi_volume_A3": 13.9}, "nearest_atom_to_that_site_now_A": 2.54, "over_the_lowest_form_eV": {"r²SCAN": 0.19}}, {"form": "E", "emptiest_Rh_site_before_it_was_emptied": {"height_A": -3.33, "neighbours_A": {"Rh": [2.66, 2.67, 2.67, 2.67, 2.67, 2.69, 2.69, 2.69, 2.7, 2.73, 2.77, 2.79]}, "next_atom_beyond_those_A": 3.79, "Voronoi_volume_A3": 13.9}, "nearest_atom_to_that_site_now_A": 2.61, "over_the_lowest_form_eV": {"r²SCAN": 0.2}}, {"form": "F", "emptiest_Rh_site_before_it_was_emptied": {"height_A": -3.31, "neighbours_A": {"Rh": [2.66, 2.67, 2.67, 2.68, 2.69, 2.69, 2.69, 2.7, 2.72, 2.73, 2.77, 2.79]}, "next_atom_beyond_those_A": 3.75, "Voronoi_volume_A3": 14.0}, "nearest_atom_to_that_site_now_A": 2.62, "over_the_lowest_form_eV": {"r²SCAN": 0.28}}, {"form": "G", "emptiest_Rh_site_before_it_was_emptied": {"height_A": -3.31, "neighbours_A": {"Rh": [2.66, 2.67, 2.69, 2.69, 2.69, 2.69, 2.7, 2.72, 2.73, 2.73, 2.76, 2.77]}, "next_atom_beyond_those_A": 3.78, "Voronoi_volume_A3": 14.0}, "nearest_atom_to_that_site_now_A": 2.62, "over_the_lowest_form_eV": {"r²SCAN": 0.36}}, {"form": "H", "emptiest_Rh_site_before_it_was_emptied": {"height_A": -1.07, "neighbours_A": {"Ti": [2.37, 3.02, 3.06], "Rh": [2.62, 2.66, 2.67, 2.71, 2.73, 2.73, 2.73, 2.74, 2.79]}, "next_atom_beyond_those_A": 3.62, "Voronoi_volume_A3": 14.1}, "nearest_atom_to_that_site_now_A": 2.2, "over_the_lowest_form_eV": {"r²SCAN": 0.5}}, {"form": "I", "emptiest_Rh_site_before_it_was_emptied": {"height_A": -1.06, "neighbours_A": {"Ti": [2.47, 2.78], "Rh": [2.62, 2.66, 2.68, 2.71, 2.72, 2.73, 2.74, 2.77, 2.8]}, "next_atom_beyond_those_A": 3.13, "Voronoi_volume_A3": 14.2}, "nearest_atom_to_that_site_now_A": 2.38, "over_the_lowest_form_eV": {"r²SCAN": 0.62}}, {"form": "J", "emptiest_Rh_site_before_it_was_emptied": {"height_A": -1.05, "neighbours_A": {"Ti": [2.47, 2.77], "Rh": [2.62, 2.68, 2.69, 2.72, 2.72, 2.74, 2.74, 2.76, 2.79]}, "next_atom_beyond_those_A": 3.15, "Voronoi_volume_A3": 14.2}, "nearest_atom_to_that_site_now_A": 2.37, "over_the_lowest_form_eV": {"r²SCAN": 0.62}}], "formation_energy_eV": {"r²SCAN": 1.39, "PBEsol": 1.48, "RPBE": 1.31}, "main_hops": [{"hop": 1, "between_forms": ["A", "A"], "atoms_that_move_A": [["Rh", 2.51]], "Rh_at_the_top": {"height_A": -0.89, "neighbours_A": {"Ti": [2.29, 2.52], "Rh": [2.52, 2.54, 2.61]}, "next_atom_beyond_those_A": 3.04, "Voronoi_volume_A3": 16.6, "Bader_charge_e": -0.66}, "top_over_its_two_ends_eV": {"r²SCAN": [0.89, 0.89]}, "top_over_the_lowest_form_eV": {"r²SCAN": 0.89}}, {"hop": 2, "between_forms": ["A", "J"], "atoms_that_move_A": [["Rh", 2.54]], "Rh_at_the_top": {"height_A": -0.87, "neighbours_A": {"Ti": [2.34, 2.51, 2.79], "Rh": [2.54, 2.56, 2.61]}, "next_atom_beyond_those_A": 3.07, "Voronoi_volume_A3": 16.7, "Bader_charge_e": -0.71}, "top_over_its_two_ends_eV": {"r²SCAN": [1.06, 0.44]}, "top_over_the_lowest_form_eV": {"r²SCAN": 1.06}}, {"hop": 3, "between_forms": ["A", "I"], "atoms_that_move_A": [["Rh", 2.66]], "Rh_at_the_top": {"height_A": -0.93, "neighbours_A": {"Ti": [2.29, 2.81, 2.81], "Rh": [2.46, 2.56, 2.62, 2.95]}, "next_atom_beyond_those_A": 3.03, "Voronoi_volume_A3": 16.7, "Bader_charge_e": -0.62}, "top_over_its_two_ends_eV": {"r²SCAN": [1.35, 0.73]}, "top_over_the_lowest_form_eV": {"r²SCAN": 1.35}}, {"hop": 4, "between_forms": ["J", "I"], "atoms_that_move_A": [["Rh", 2.74]], "Rh_at_the_top": {"height_A": -0.85, "neighbours_A": {"Ti": [2.4, 2.46], "Rh": [2.49, 2.54, 2.65]}, "next_atom_beyond_those_A": 3.06, "Voronoi_volume_A3": 17.2, "Bader_charge_e": -0.68}, "top_over_its_two_ends_eV": {"r²SCAN": [1.18, 1.18]}, "top_over_the_lowest_form_eV": {"r²SCAN": 1.8}}], "lowest_route_along_[-101]": {"hops_in_a_repeat": 4, "repeat_A": {"[-101]": 5.38, "[1-21]": 9.31}, "highest_hop": 4, "migration_barrier_eV": {"r²SCAN": 1.8, "PBEsol": 1.98, "RPBE": 1.66}}, "lowest_route_along_[1-21]": {"hops_in_a_repeat": 4, "repeat_A": {"[-101]": 5.38, "[1-21]": 9.31}, "highest_hop": 4, "migration_barrier_eV": {"r²SCAN": 1.8, "PBEsol": 1.98, "RPBE": 1.66}}}, {"defect": "the Rh interstitial", "searched": {"PET-MAD": {"starts": 202, "forms": 29, "paths": 1100}, "r²SCAN": {"forms": 8, "paths": 22, "further_tops_looked_at": 23}}, "forms": [{"form": "A", "Rh_atom_farthest_off_a_site": {"height_A": 0.53, "neighbours_A": {"N": [2.01], "Ti": [2.18, 2.27, 2.38], "Rh": [2.47, 2.51, 2.56]}, "next_atom_beyond_those_A": 3.11, "Voronoi_volume_A3": 12.0, "from_the_nearest_Rh_site_A": 2.11, "Bader_charge_e": -0.51}, "host_atoms_well_off_their_sites": 2, "over_the_lowest_form_eV": {"r²SCAN": 0.0}}, {"form": "B", "Rh_atom_farthest_off_a_site": {"height_A": 0.5, "neighbours_A": {"N": [2.02], "Ti": [2.15, 2.27, 2.42], "Rh": [2.45, 2.46, 2.62]}, "next_atom_beyond_those_A": 3.0, "Voronoi_volume_A3": 11.8, "from_the_nearest_Rh_site_A": 2.01, "Bader_charge_e": -0.52}, "host_atoms_well_off_their_sites": 2, "over_the_lowest_form_eV": {"r²SCAN": 0.27}}, {"form": "C", "Rh_atom_farthest_off_a_site": {"height_A": -2.01, "neighbours_A": {"Rh": [2.25, 2.25, 2.34, 2.37, 2.49, 2.58, 2.79]}, "next_atom_beyond_those_A": 2.86, "Voronoi_volume_A3": 12.5, "from_the_nearest_Rh_site_A": 1.38, "Bader_charge_e": -0.05}, "host_atoms_well_off_their_sites": 2, "over_the_lowest_form_eV": {"r²SCAN": 0.81}}, {"form": "D", "Rh_atom_farthest_off_a_site": {"height_A": -2.07, "neighbours_A": {"Rh": [2.23, 2.27, 2.35, 2.36, 2.53, 2.54, 2.75, 2.89]}, "next_atom_beyond_those_A": 3.24, "Voronoi_volume_A3": 12.5, "from_the_nearest_Rh_site_A": 1.46, "Bader_charge_e": -0.04}, "host_atoms_well_off_their_sites": 2, "over_the_lowest_form_eV": {"r²SCAN": 0.81}}, {"form": "E", "Rh_atom_farthest_off_a_site": {"height_A": -0.49, "neighbours_A": {"Ti": [2.23, 2.5, 2.71], "Rh": [2.26, 2.32, 2.35]}, "next_atom_beyond_those_A": 2.81, "Voronoi_volume_A3": 12.7, "from_the_nearest_Rh_site_A": 1.21, "Bader_charge_e": -0.68}, "host_atoms_well_off_their_sites": 2, "over_the_lowest_form_eV": {"r²SCAN": 0.86}}, {"form": "F", "Rh_atom_farthest_off_a_site": {"height_A": -2.21, "neighbours_A": {"Rh": [2.2, 2.32, 2.33, 2.4, 2.4, 2.58, 2.67]}, "next_atom_beyond_those_A": 3.05, "Voronoi_volume_A3": 12.4, "from_the_nearest_Rh_site_A": 1.53, "Bader_charge_e": -0.05}, "host_atoms_well_off_their_sites": 1, "over_the_lowest_form_eV": {"r²SCAN": 0.91}}, {"form": "G", "Rh_atom_farthest_off_a_site": {"height_A": -2.04, "neighbours_A": {"Rh": [2.27, 2.28, 2.31, 2.39, 2.45, 2.58, 2.72, 2.83]}, "next_atom_beyond_those_A": 3.08, "Voronoi_volume_A3": 12.3, "from_the_nearest_Rh_site_A": 1.46, "Bader_charge_e": -0.07}, "host_atoms_well_off_their_sites": 2, "over_the_lowest_form_eV": {"r²SCAN": 0.92}}], "formation_energy_eV": {"r²SCAN": 4.72, "PBEsol": 4.81, "RPBE": 4.26}, "main_hops": [{"hop": 1, "between_forms": ["A", "E"], "atoms_that_move_A": [["Rh", 1.44], ["Ti", 0.82]], "Rh_at_the_top": {"height_A": -0.08, "neighbours_A": {"Ti": [2.13, 2.26, 2.72], "Rh": [2.32, 2.35, 2.52, 2.72], "N": [2.56]}, "next_atom_beyond_those_A": 2.93, "Voronoi_volume_A3": 12.1, "Bader_charge_e": -0.64}, "top_over_its_two_ends_eV": {"r²SCAN": [1.24, 0.38]}, "top_over_the_lowest_form_eV": {"r²SCAN": 1.24}}, {"hop": 2, "between_forms": ["F", "A"], "atoms_that_move_A": [["Rh", 1.45], ["Rh", 1.4], ["Ti", 0.81]], "Rh_at_the_top": {"height_A": -0.2, "neighbours_A": {"Ti": [2.19, 2.41, 2.45], "Rh": [2.28, 2.4, 2.42], "N": [2.51]}, "next_atom_beyond_those_A": 2.89, "Voronoi_volume_A3": 12.4, "Bader_charge_e": -0.66}, "top_over_its_two_ends_eV": {"r²SCAN": [0.4, 1.31]}, "top_over_the_lowest_form_eV": {"r²SCAN": 1.31}}, {"hop": 3, "between_forms": ["F", "D"], "atoms_that_move_A": [["Rh", 2.16], ["Rh", 2.11], ["Rh", 1.64], ["Rh", 1.48]], "Rh_at_the_top": {"height_A": -0.62, "neighbours_A": {"Rh": [2.27, 2.3, 2.35, 2.69], "Ti": [2.39, 2.47, 2.77]}, "next_atom_beyond_those_A": 2.97, "Voronoi_volume_A3": 13.2, "Bader_charge_e": -0.62}, "top_over_its_two_ends_eV": {"r²SCAN": [0.42, 0.51]}, "top_over_the_lowest_form_eV": {"r²SCAN": 1.32}}, {"hop": 4, "between_forms": ["E", "D"], "atoms_that_move_A": [["Rh", 2.0], ["Rh", 2.0], ["Rh", 1.31], ["Rh", 0.88]], "Rh_at_the_top": {"height_A": -0.63, "neighbours_A": {"Rh": [2.25, 2.29, 2.34, 2.68], "Ti": [2.45, 2.48, 2.69]}, "next_atom_beyond_those_A": 3.0, "Voronoi_volume_A3": 13.0, "Bader_charge_e": -0.61}, "top_over_its_two_ends_eV": {"r²SCAN": [0.48, 0.53]}, "top_over_the_lowest_form_eV": {"r²SCAN": 1.34}}], "lowest_route_along_[-101]": {"hops_in_a_repeat": 4, "repeat_A": {"[-101]": 5.38, "[1-21]": 9.31}, "highest_hop": 4, "migration_barrier_eV": {"r²SCAN": 1.34, "PBEsol": 1.62, "RPBE": 1.17}}, "lowest_route_along_[1-21]": {"hops_in_a_repeat": 4, "repeat_A": {"[-101]": 5.38, "[1-21]": 9.31}, "highest_hop": 4, "migration_barrier_eV": {"r²SCAN": 1.34, "PBEsol": 1.62, "RPBE": 1.17}}}], "result": {"in the perfect crystal": {"carried_in_r²SCAN_by": "the Rh vacancy", "activation_energy_eV": {"r²SCAN": 3.7, "PBEsol": 4.07, "RPBE": 3.44}}, "along [-101]": {"carried_in_r²SCAN_by": "the Rh vacancy", "activation_energy_eV": {"r²SCAN": 3.19, "PBEsol": 3.46, "RPBE": 2.97}}, "along [1-21]": {"carried_in_r²SCAN_by": "the Rh vacancy", "activation_energy_eV": {"r²SCAN": 3.19, "PBEsol": 3.46, "RPBE": 2.97}}, "easiest_direction_less_the_perfect_crystal_eV": {"r²SCAN": -0.51, "PBEsol": -0.62, "RPBE": -0.47}, "agreement": "The methods agree on the sign. In r²SCAN, PBEsol and RPBE the activation energy is lower along the interface. They span 0.15 eV, or 24% of the largest.", "log10_rates": {"about": "The common logarithm of (kT/h) exp(−E/kT), per second, with that activation energy as E. The prefactor is assumed, and entropies and correlation are left out, so it may be off by a few powers of ten.", "at_100_C": {"easiest direction": {"r²SCAN": -30.2, "PBEsol": -33.8, "RPBE": -27.2, "spread": 6.6}, "perfect crystal": {"r²SCAN": -37.1, "PBEsol": -42.1, "RPBE": -33.6, "spread": 8.5}}, "at_400_C": {"easiest direction": {"r²SCAN": -10.7, "PBEsol": -12.8, "RPBE": -9.1, "spread": 3.7}, "perfect crystal": {"r²SCAN": -14.6, "PBEsol": -17.3, "RPBE": -12.6, "spread": 4.7}}}}, "structures": {"of": "the Rh vacancy, at the interface, relaxed in r²SCAN", "cell_A": [[10.7495, 0.0, 0.0], [-5.3747, 9.3093, 0.0], [5.3747, -3.1031, 22.6404]], "interface_at_z_A": 11.32, "symbols": "N N N N N N N N N N N N N Ti Ti Ti Ti Ti Ti Ti Ti Ti Ti Ti Ti Ti Rh Rh Rh Rh Rh Rh Rh Rh Rh Rh Rh Rh Rh Rh Rh Rh Ti Ti Ti Ti Ti Ti Ti Ti Ti Ti Ti Ti Ti N N N N N N N N N N N N N Ti Ti Ti Ti Ti Ti Ti Ti Ti Ti Ti Ti Ti N N N N N N N N N N N N N Ti Ti Ti Ti Ti Ti Ti Ti Ti Ti Ti Ti Ti Rh Rh Rh Rh Rh Rh Rh Rh Rh Rh Rh Rh Rh Rh Rh Rh Rh Rh Rh Rh Rh Rh Rh Rh Rh Rh Rh Rh Rh Rh Rh Rh Rh Rh Rh Rh Rh Rh Rh Rh Rh Rh Rh Rh Rh Rh Rh Rh Rh Rh Rh Rh Rh Rh Rh Rh Rh Rh Rh Rh Rh Rh Rh Rh Rh Rh Rh Rh Rh Rh Rh Rh Rh Rh Rh Rh Rh Rh Rh", "lowest_form_A": [[9.93, 3.37, 18.46], [12.0, 1.18, 18.49], [2.04, 4.05, 18.47], [14.06, -0.97, 18.46], [4.16, 1.89, 18.52], [4.92, 4.77, 18.52], [-0.01, 6.21, 18.44], [6.21, -0.24, 18.47], [7.03, 2.67, 18.52], [7.85, 5.52, 18.47], [8.24, -2.38, 18.46], [9.1, 0.5, 18.49], [11.13, -1.67, 18.49], [8.7, 2.19, 19.66], [10.74, 0.0, 19.64], [11.54, 2.84, 19.67], [12.8, -2.11, 19.67], [2.91, 0.68, 19.66], [3.64, 3.53, 19.66], [9.51, 5.06, 19.66], [4.99, -1.45, 19.66], [5.87, 1.4, 19.66], [6.59, 4.39, 19.66], [1.61, 5.72, 19.66], [7.88, -0.72, 19.67], [4.5, 6.45, 19.66], [-0.01, 6.21, 21.76], [3.95, -0.75, 21.79], [2.63, 1.65, 21.8], [1.39, 3.95, 21.79], [2.73, 6.26, 21.79], [6.63, -0.76, 21.79], [5.28, 1.58, 21.92], [4.09, 3.95, 21.92], [5.47, 6.21, 21.8], [9.43, -0.79, 21.76], [8.0, 1.46, 21.8], [6.73, 3.8, 21.92], [8.09, 6.13, 21.79], [12.08, -0.73, 21.76], [10.71, 1.54, 21.76], [9.42, 3.81, 21.79], [7.4, 7.12, 12.4], [9.48, 4.9, 12.39], [4.85, -1.44, 12.39], [0.85, 2.83, 12.4], [1.66, 5.75, 12.19], [7.78, -0.7, 12.38], [2.84, 0.71, 12.4], [3.73, 3.6, 12.39], [4.54, 6.47, 12.38], [10.73, -0.01, 12.42], [5.73, 1.44, 12.4], [6.59, 4.26, 12.4], [8.65, 2.1, 12.39], [-1.69, 6.63, 13.55], [0.42, 4.53, 13.5], [1.19, 7.38, 13.5], [2.49, 2.38, 13.58], [3.27, 5.27, 13.52], [9.46, -1.18, 13.55], [4.51, 0.23, 13.58], [5.35, 3.1, 13.61], [6.16, 5.94, 13.59], [12.38, -0.5, 13.57], [7.4, 0.96, 13.59], [8.24, 3.78, 13.6], [10.33, 1.66, 13.57], [7.82, 5.47, 14.78], [9.91, 3.32, 14.77], [-0.01, 6.18, 14.72], [11.98, 1.18, 14.79], [2.05, 4.07, 14.74], [2.85, 6.91, 14.73], [3.28, -0.97, 14.78], [4.12, 1.9, 14.78], [4.93, 4.77, 14.78], [11.13, -1.68, 14.79], [6.17, -0.25, 14.76], [7.0, 2.62, 14.78], [9.07, 0.48, 14.78], [9.5, 5.01, 16.01], [11.57, 2.86, 16.02], [1.63, 5.73, 15.99], [2.88, 0.7, 16.03], [3.7, 3.58, 16.03], [4.51, 6.44, 16.02], [4.94, -1.45, 16.01], [5.77, 1.42, 16.04], [6.59, 4.3, 16.04], [12.79, -2.16, 16.02], [7.83, -0.72, 16.01], [8.67, 2.15, 16.03], [10.73, -0.0, 16.03], [8.26, 3.83, 17.28], [10.34, 1.68, 17.27], [0.41, 4.54, 17.27], [12.39, -0.49, 17.26], [2.47, 2.38, 17.28], [3.28, 5.25, 17.28], [9.08, 6.68, 17.27], [4.54, 0.23, 17.28], [5.36, 3.1, 17.31], [6.18, 5.97, 17.28], [6.6, -1.9, 17.26], [7.44, 0.96, 17.28], [9.48, -1.19, 17.26], [-4.01, 8.59, 1.44], [-0.01, 1.56, 1.43], [-1.37, 3.9, 1.45], [-2.67, 6.28, 1.45], [-1.31, 8.59, 1.45], [2.68, 1.58, 1.42], [1.32, 3.88, 1.44], [0.01, 6.23, 1.49], [1.4, 8.53, 1.44], [5.41, 1.57, 1.41], [4.04, 3.89, 1.41], [2.72, 6.2, 1.45], [4.07, 8.54, 1.43], [8.08, 1.56, 1.42], [6.72, 3.92, 1.41], [5.4, 6.25, 1.42], [-2.65, 7.81, 3.64], [1.37, 0.82, 3.63], [0.01, 3.14, 3.63], [-1.33, 5.47, 3.64], [0.04, 7.8, 3.63], [4.06, 0.82, 3.62], [2.71, 3.14, 3.62], [1.37, 5.46, 3.64], [2.73, 7.78, 3.63], [6.75, 0.81, 3.62], [5.4, 3.14, 3.61], [4.07, 5.46, 3.62], [5.41, 7.79, 3.64], [9.43, 0.81, 3.62], [8.07, 3.13, 3.62], [6.75, 5.47, 3.62], [-1.3, 7.03, 5.82], [2.73, 0.05, 5.82], [1.38, 2.38, 5.83], [0.04, 4.7, 5.81], [1.4, 7.02, 5.81], [5.43, 0.05, 5.81], [4.07, 2.37, 5.82], [2.72, 4.69, 5.82], [4.07, 7.02, 5.82], [8.12, 0.05, 5.81], [6.76, 2.38, 5.81], [5.4, 4.7, 5.82], [6.75, 7.04, 5.82], [10.8, 0.05, 5.82], [9.44, 2.38, 5.82], [8.09, 4.71, 5.81], [0.08, 6.26, 7.99], [4.13, -0.7, 8.0], [2.75, 1.6, 8.02], [1.37, 3.94, 8.04], [2.73, 6.22, 8.02], [6.82, -0.72, 7.99], [5.45, 1.62, 8.0], [4.07, 3.91, 8.01], [5.41, 6.24, 8.02], [9.47, -0.73, 8.01], [8.11, 1.63, 8.01], [6.75, 3.94, 8.0], [8.1, 6.29, 8.0], [12.16, -0.71, 8.02], [10.78, 1.62, 8.02], [9.43, 3.98, 8.0], [0.21, 7.78, 10.17], [4.16, 0.83, 10.28], [2.67, 3.15, 10.26], [4.03, 5.43, 10.24], [2.82, 7.73, 10.22], [6.86, 0.84, 10.27], [5.43, 3.16, 10.3], [6.78, 5.56, 10.28], [5.47, 7.83, 10.3], [9.48, 0.82, 10.3], [8.11, 3.26, 10.28], [-1.23, 5.6, 10.18], [-2.57, 7.9, 10.28], [1.37, 0.86, 10.31], [-0.01, 3.22, 10.25]], "top_of_the_easiest_route_A": [[9.93, 3.37, 18.46], [12.0, 1.18, 18.49], [2.04, 4.05, 18.47], [14.06, -0.97, 18.46], [4.16, 1.89, 18.52], [4.92, 4.77, 18.52], [-0.01, 6.21, 18.44], [6.21, -0.24, 18.47], [7.03, 2.67, 18.52], [7.85, 5.52, 18.47], [8.24, -2.38, 18.46], [9.1, 0.5, 18.49], [11.13, -1.67, 18.49], [8.7, 2.19, 19.66], [10.74, 0.0, 19.64], [11.54, 2.84, 19.67], [12.8, -2.11, 19.67], [2.91, 0.68, 19.66], [3.64, 3.53, 19.66], [9.51, 5.06, 19.66], [4.99, -1.45, 19.66], [5.87, 1.4, 19.66], [6.59, 4.39, 19.66], [1.61, 5.72, 19.66], [7.88, -0.72, 19.67], [4.5, 6.45, 19.66], [-0.01, 6.21, 21.76], [3.95, -0.75, 21.79], [2.63, 1.65, 21.8], [1.39, 3.95, 21.79], [2.73, 6.26, 21.79], [6.63, -0.76, 21.79], [5.28, 1.58, 21.92], [4.09, 3.95, 21.92], [5.47, 6.21, 21.8], [9.43, -0.79, 21.76], [8.0, 1.46, 21.8], [6.73, 3.8, 21.92], [8.09, 6.13, 21.79], [12.08, -0.73, 21.76], [10.71, 1.54, 21.76], [9.42, 3.81, 21.79], [7.43, 7.12, 12.38], [9.54, 4.91, 12.39], [4.9, -1.45, 12.4], [0.91, 2.86, 12.35], [1.74, 5.78, 12.4], [7.84, -0.67, 12.4], [2.88, 0.7, 12.35], [3.74, 3.62, 12.37], [4.58, 6.48, 12.4], [10.76, -0.0, 12.42], [5.76, 1.48, 12.34], [6.63, 4.27, 12.42], [8.7, 2.12, 12.4], [-1.66, 6.64, 13.54], [0.46, 4.54, 13.54], [1.22, 7.42, 13.55], [2.51, 2.38, 13.59], [3.32, 5.28, 13.6], [9.49, -1.17, 13.57], [4.54, 0.25, 13.51], [5.36, 3.12, 13.59], [6.19, 5.95, 13.59], [12.39, -0.5, 13.56], [7.42, 0.98, 13.58], [8.27, 3.8, 13.59], [10.37, 1.69, 13.55], [7.85, 5.49, 14.77], [9.94, 3.34, 14.77], [-0.0, 6.2, 14.75], [12.0, 1.19, 14.78], [2.07, 4.06, 14.77], [2.89, 6.94, 14.78], [3.3, -0.96, 14.76], [4.13, 1.9, 14.76], [4.95, 4.78, 14.79], [11.15, -1.68, 14.79], [6.18, -0.22, 14.76], [7.03, 2.64, 14.78], [9.09, 0.49, 14.79], [9.51, 5.01, 16.01], [11.59, 2.86, 16.02], [1.65, 5.73, 16.01], [2.9, 0.71, 16.02], [3.72, 3.58, 16.04], [4.53, 6.45, 16.04], [4.95, -1.43, 16.01], [5.78, 1.44, 16.04], [6.61, 4.3, 16.04], [12.81, -2.15, 16.02], [7.84, -0.7, 16.02], [8.68, 2.16, 16.03], [10.75, 0.01, 16.02], [8.26, 3.83, 17.28], [10.34, 1.68, 17.26], [0.42, 4.54, 17.27], [12.4, -0.49, 17.26], [2.48, 2.38, 17.28], [3.29, 5.25, 17.29], [9.09, 6.68, 17.27], [4.55, 0.24, 17.28], [5.37, 3.1, 17.31], [6.18, 5.98, 17.28], [6.6, -1.9, 17.27], [7.45, 0.97, 17.28], [9.49, -1.18, 17.27], [-4.04, 8.57, 1.43], [-0.04, 1.55, 1.43], [-1.4, 3.88, 1.45], [-2.7, 6.26, 1.44], [-1.34, 8.58, 1.45], [2.65, 1.56, 1.41], [1.29, 3.86, 1.44], [-0.01, 6.21, 1.49], [1.37, 8.52, 1.44], [5.38, 1.56, 1.41], [4.01, 3.87, 1.41], [2.7, 6.18, 1.45], [4.04, 8.53, 1.43], [8.05, 1.54, 1.41], [6.7, 3.9, 1.41], [5.37, 6.23, 1.42], [-2.7, 7.78, 3.62], [1.32, 0.79, 3.61], [-0.04, 3.11, 3.63], [-1.36, 5.45, 3.64], [-0.01, 7.78, 3.63], [4.01, 0.8, 3.62], [2.66, 3.11, 3.62], [1.33, 5.43, 3.63], [2.68, 7.76, 3.63], [6.7, 0.78, 3.62], [5.35, 3.11, 3.61], [4.02, 5.43, 3.62], [5.36, 7.77, 3.62], [9.38, 0.78, 3.62], [8.02, 3.11, 3.62], [6.7, 5.44, 3.62], [-1.36, 7.01, 5.8], [2.66, 0.01, 5.8], [1.31, 2.33, 5.81], [-0.02, 4.66, 5.81], [1.34, 6.99, 5.8], [5.36, 0.02, 5.82], [4.0, 2.32, 5.82], [2.67, 4.64, 5.82], [4.01, 6.98, 5.82], [8.05, 0.02, 5.81], [6.68, 2.34, 5.83], [5.34, 4.66, 5.81], [6.68, 7.0, 5.8], [10.72, 0.01, 5.81], [9.37, 2.34, 5.81], [8.03, 4.68, 5.8], [-0.02, 6.22, 7.95], [4.04, -0.75, 7.99], [2.62, 1.54, 7.98], [1.32, 3.84, 8.03], [2.66, 6.15, 8.01], [6.72, -0.75, 7.98], [5.31, 1.56, 8.08], [4.01, 3.84, 8.03], [5.33, 6.2, 8.02], [9.38, -0.79, 8.02], [8.01, 1.59, 8.02], [6.69, 3.91, 7.98], [8.02, 6.25, 7.97], [12.08, -0.76, 8.02], [10.68, 1.57, 8.01], [9.35, 3.93, 7.98], [1.24, 5.37, 10.16], [0.07, 7.77, 10.15], [3.29, 2.14, 10.47], [3.92, 5.32, 10.3], [2.71, 7.67, 10.26], [6.73, 0.78, 10.26], [5.52, 3.23, 10.25], [6.71, 5.57, 10.28], [5.37, 7.78, 10.31], [9.33, 0.76, 10.33], [8.06, 3.22, 10.28], [-1.39, 5.61, 10.16], [-2.62, 8.04, 10.29], [1.15, 0.79, 10.21], [-0.11, 3.12, 10.24]]}, "run_times": ["search for forms and paths on the learned potential PET-MAD, 3 runs (186 to 188 atoms): 78 to 14,348 s each on 16 vCPUs (AMD EPYC, AMD EPYC 9755, Intel Xeon).", "r²SCAN relaxations of forms, paths and saddles in the DFT code, 33 runs (186 to 188 atoms): 31 to 5,858 s each on 16 vCPUs (AMD EPYC, AMD EPYC 9755, Intel Xeon, Intel Xeon 6975P-C, Intel Xeon Platinum 8488C).", "search for forms and paths on the learned potential PET-MAD, 29 runs (107 to 188 atoms): 2 to 5,980 s each on 8 vCPUs (AMD EPYC, AMD EPYC 9755, Intel Xeon).", "r²SCAN single point, with a search for lower electronic states, in the DFT code, 20 runs (107 to 187 atoms): 40 to 144 s each on one H200.", "PBEsol stresses of the perfect crystal, for its lattice, in the DFT code (1 atoms): 6 s on 16 vCPUs (AMD EPYC).", "PBEsol single point, with a search for lower electronic states, in the DFT code, 9 runs (107 to 187 atoms): 21 to 75 s each on one H200.", "RPBE stresses of the perfect crystal, for its lattice, in the DFT code (1 atoms): 5 s on 16 vCPUs (AMD EPYC).", "RPBE single point, with a search for lower electronic states, in the DFT code, 8 runs (107 to 186 atoms): 22 to 79 s each on one H200.", "r²SCAN relaxations of forms, paths and saddles in the DFT code, 25 runs (188 atoms): 13 to 159 s each on one H100.", "force constants on the learned potential PET-MAD, from which DFT's optimiser starts, 11 runs (188 atoms): 73 to 119 s each on 8 vCPUs (AMD EPYC 9755).", "r²SCAN single point, with a search for lower electronic states, in the DFT code, 10 runs (108 to 188 atoms): 38 to 102 s each on one H100.", "r²SCAN single point, with a search for lower electronic states, in the DFT code, 2 runs (188 atoms): 2,565 to 2,737 s each on 16 vCPUs (Intel Xeon).", "PBEsol single point, with a search for lower electronic states, in the DFT code, 3 runs (188 atoms): 43 to 49 s each on one H100.", "RPBE single point, with a search for lower electronic states, in the DFT code, 4 runs (187 to 188 atoms): 44 to 75 s each on one H100.", "r²SCAN relaxations of forms, paths and saddles in the DFT code, 6 runs (107 to 109 atoms): 380 to 1,306 s each on 8 vCPUs (AMD EPYC, Intel Xeon)."]}